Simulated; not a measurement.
{"material": "Pm-3m Ti₃AlN(100) on I4₁/amd ZrSiO₄(110)", "family": "metals on semiconductors and insulators", "design": {"substrate": "ZrSiO4", "film": "Ti3AlN", "fit": 1}, "method": "One abrupt interface between two stoichiometric slabs in vacuum, at 0 K, with the film strained to the substrate. Indices are on the axes of each space group's standard setting. Each crystal was relaxed beforehand in r²SCAN+rVV10 in VASP. The learned potential PET-MAD ranked its faces and endings, and with D3 chose the arrangement, and but for magnetic metals and some other magnets set the film's thinning and inner displacements and each slab's far face, which DFT holds as they are. r²SCAN+rVV10 in our DFT code (PAW, 480 eV, dipole correction) relaxed up to 6 Å on each side of the interface, and the same atoms of each slab alone, for up to three pairs of endings. The values are those of the pair with the highest work of separation less the cost of its two cuts, which is the potential's less what the bare slabs gain in DFT. Band edges are those of the unstrained bulk crystals in HSE06, plus any spin–orbit shift from r²SCAN in VASP, lined up by the atoms' potentials in each slab's middle, and followed to the interface along any field there.", "check_against_measurements": {"summary": "The barriers were compared with published measurements on 249 pairs, whatever face was measured and with a pair's two barriers related by its measured gap, and were 0.45 eV off for electrons and 0.53 for holes (root mean square), with the largest misses on wide gaps. Their differences between two substrates under one metal beat predicting none, though for electrons only narrowly without the gaps of over 5 eV, but those between two metals on one substrate didn't: they were 0.44 eV off against 0.38, though 70% of those measured at 0.2 eV or more had the right sign. The works were compared with those of 62 pairs, mostly from liquid drops on ceramics or glass and then raised by 28% (the median by which the solid metals' calculated surface energies exceed their liquids' measured surface tensions), and were 0.76 J/m² too high on average, most of all on nitrides, SiC and diamond, and their differences were worse than predicting none (1.04 against 0.54 J/m²). The dipole is unchecked. Where two metals' barriers were calculated to differ by 0.65 eV or more, the measured difference was typically a third of that, so a ranking of metals is the calculation's, and may not hold in real contacts. The 25 electron barriers that were calculated at 0.6 eV or less, with 1.5 eV or more for holes, were 0.5 eV too low on average. About a fifth of the library was added after this comparison: most of its magnets, ordered alloys and semimetals, every crystal of over 24 atoms, and those with Pr, Nd or a noble gas. Eleven electron barriers with those metals, seven of them Cr's, were then 0.77 eV off, or 0.43 without Cr on BN, which was 2.2 eV too low. Three more were stopped unfinished.", "properties": {"electron barrier": {"bar": "missed, with an error in a change of substrate of 0.63 eV, against a bar of 0.40 and 1.31 for predicting no change", "least_change_taken_as_resolved": "0.65 eV"}, "hole barrier": {"bar": "missed, with an error in a change of substrate of 0.80 eV, against a bar of 0.40 and 1.71 for predicting no change", "least_change_taken_as_resolved": "0.8 eV"}}, "failed": {"a barrier's change between two metals on one substrate": "an error of 0.44 eV, against a bar of 0.40 and 0.38 for predicting no change", "work of separation": "an error in a change of 1.04 J/m², against a bar of 0.45 and 0.54 for predicting no change"}}, "known_limit": "Against measurements of liquid metals on crystals with a gap, this method's works of separation did worse than predicting no change. They are those of ideal, clean faces, and can be many times the measured ones, above all on diamond, SiC and nitrides.", "warnings": ["Nothing tests how far the two crystals would react in time, or whether this interface could be grown. Other faces, endings or oxygen contents can give very different values."], "substrate": {"formula": "ZrSiO4", "space_group": "I4_1/amd", "lattice_lengths_A": [6.605, 6.605, 5.99], "face": "(110)", "cells_in_the_ending": 1, "outer_planes_before_relaxing": "O₂, ZrSi at 0.9 Å, O₂ at 1.7 Å, O₂ at 2.3 Å", "on_the_relaxed_bare_face": "each element's outermost atom lies at a depth of 0.0 Å for O, 0.8 Å for Si and 1.0 Å for Zr", "hse06_gap_eV": 6.49, "r2scan_rvv10_gap_without_spin_orbit_coupling_eV": 5.27, "spin_orbit_coupling_included": true, "bare_ionisation_energy_eV": 9.27, "bare_electron_affinity_eV": 2.78}, "film": {"formula": "Ti3AlN", "space_group": "Pm-3m", "lattice_lengths_A": [4.11, 4.11, 4.11], "face": "(100)", "cells_in_the_ending": 1, "outer_planes_before_relaxing": "TiAl, Ti₂N at 2.1 Å", "on_the_relaxed_bare_face": "each element's outermost atom lies at a depth of 0.0 Å for Ti, 0.0 Å for Al and 2.0 Å for N", "note": "The lattice lengths are the unstrained crystal's, and the bare levels the strained film's.", "bare_work_function_eV": 4.13}, "fit": "5 cells of Ti₃AlN(100) on 3 of ZrSiO₄(110), with [011] along [001], in 83.9 Å² and 219 atoms; the film is strained by +3.1% and −3.6% in the plane and +0.6% along its normal", "values": {"electron_barrier_eV": 1.33, "hole_barrier_eV": 5.16, "work_of_separation_J_per_m2": 1.54, "shortest_distance_across_A": 1.89, "interface_dipole_eV": 0.02}, "standard_errors": {"work_of_separation_J_per_m2": 0.01, "electron_barrier_eV": 0.06, "hole_barrier_eV": 0.06, "interface_dipole_eV": 0.24, "shortest_distance_across_A": 0.06}, "definitions": {"electron_barrier_eV": "The substrate's conduction edge less the Fermi level.", "hole_barrier_eV": "The Fermi level less the substrate's valence edge.", "work_of_separation_J_per_m2": "The energy to part the interface into two relaxed slabs, with the film still strained.", "shortest_distance_across_A": "The shortest distance between an atom of the substrate and one of the film.", "interface_dipole_eV": "How far joining raises the film's levels against the substrate's, from where a common vacuum level puts them.", "standard_errors": "Rough allowances for tied endings, a field in a slab, charge in r²SCAN's bands or a semimetal's gap on the k-mesh. They aren't statistical, and leave out the method's own error."}, "search": ["the learned potential PET-MAD, with D3's dispersion, relaxed 32 placings of 2 pairs of endings, and has a work of separation of 1.76 J/m² for this one", "ZrSiO₄ ends, before relaxing and in one cell of its face, in O₂, ZrSi at 0.9 Å, O₂ at 1.7 Å, O₂ at 2.3 Å", "Ti₃AlN ends, before relaxing and in one cell of its face, in TiAl, Ti₂N at 2.1 Å"], "other_endings": ["in the same DFT with Ti₃AlN ending in Ti₂N, TiAl at 2.1 Å, which ranks 0.01 J/m² behind: electron barrier 1.45 eV, hole barrier 5.04 eV, dipole −0.45 eV and work of separation 1.56 J/m², with a bare work function of 3.77 eV for Ti₃AlN and Ti–O nearest across (its joined cell's furthest atom, of Ti, moved 0.46 Å)", "another pair of endings ties with the first, in this ranking or in the potential's alone, so its values could have come first"], "bonding": "shortest distance across 1.89 Å (Al–O, the film's atom first); contacts within 1.17 times their covalent radii and 0.7 Å of both atoms' shortest: Al–O 3.6 per nm² at 1.89–2.02 Å, Ti–O 6.0 per nm² at 1.97–2.49 Å, Al–Zr 1.2 per nm² at 3.27 Å, Ti–Zr 1.2 per nm² at 3.65 Å", "structure": {"cell_A": [[3.233, 5.042, 0.0], [-13.412, 5.042, 0.0], [0.0, 0.0, 44.8]], "symbols": "O O Zr Si O O O O Zr Si O O O O Zr Si O O O O Zr Si O O O O Zr Si O O O O Zr Si O O O O Zr Si O O O O Zr Si O O O O Zr Si O O O O Zr Si O O O O Zr Si O O O O Zr Si O O O O Zr Si O O O O Zr Si O O O O Zr Si O O O O Zr Si O O O O Zr Si O O O O Zr Si O O O O Zr Si O O O O Zr Si O O O O Zr Si O O O O Zr Si O O O O Zr Si O O O O Zr Si O O Ti Ti N Ti Al Ti Ti N Ti Al Ti Ti N Ti Al Ti Ti N Ti Al Ti Ti N Ti Al Ti Ti N Ti Al Ti Ti N Ti Al Ti Ti N Ti Al Ti Ti N Ti Al Ti Ti N Ti Al Ti Ti N Ti Al Ti Ti N Ti Al Ti Ti N Ti Al Ti Ti N Ti Al Ti Ti N Ti Al", "substrate_atoms": 144, "positions_from_the_learned_potential_A": [[-3.67, 6.14, 7.24], [-8.81, 8.98, 7.22], [-10.64, 5.04, 8.27], [-9.02, 7.56, 8.03], [-4.83, 7.28, 8.97], [-7.68, 7.86, 8.98], [-6.54, 5.46, 9.67], [-9.19, 4.63, 9.68], [-6.25, 7.56, 10.5], [-0.0, 0.0, 10.53], [-8.0, 6.4, 11.39], [-7.72, 3.68, 11.38], [-7.27, 8.72, 11.98], [-5.23, 6.41, 11.98], [-9.02, 7.56, 12.85], [-10.64, 5.04, 12.85], [-11.94, 4.6, 13.71], [-3.79, 5.48, 13.71], [-4.94, 8.0, 14.32], [-7.55, 7.12, 14.32], [-13.41, 5.04, 15.18], [-6.25, 7.56, 15.18], [-9.63, 3.89, 16.04], [-6.1, 6.2, 16.04], [-3.33, 6.2, 16.66], [-9.17, 8.93, 16.66], [-5.09, 5.04, 17.52], [-9.02, 7.56, 17.52], [-4.78, 7.12, 18.38], [-7.72, 8.0, 18.38], [-6.56, 5.48, 18.99], [-9.17, 4.6, 18.99], [-6.25, 7.56, 19.85], [-13.41, 5.04, 19.85], [-8.01, 6.4, 20.74], [-7.72, 3.69, 20.77], [-7.26, 8.72, 21.36], [-5.25, 6.42, 21.42], [-9.02, 7.57, 22.17], [-10.65, 5.04, 22.21], [-11.93, 4.59, 23.09], [-3.79, 5.49, 23.12], [-4.89, 7.93, 23.86], [-7.55, 7.1, 23.69], [-7.92, 5.03, 24.52], [-6.3, 7.57, 24.6], [-9.7, 3.91, 25.44], [-6.34, 6.27, 25.62], [-9.22, 6.14, 7.24], [-0.95, 3.94, 7.22], [0.46, 5.04, 8.27], [-1.16, 2.52, 8.03], [-10.37, 7.28, 8.97], [0.18, 2.82, 8.98], [-12.09, 5.46, 9.67], [1.9, 4.63, 9.68], [1.62, 2.52, 10.5], [-2.32, 5.04, 10.53], [-0.14, 1.36, 11.39], [-10.04, 8.72, 11.38], [0.6, 3.68, 11.98], [-10.78, 6.41, 11.98], [-1.16, 2.52, 12.85], [0.46, 5.04, 12.85], [-0.85, 4.6, 13.71], [-9.33, 5.48, 13.71], [-10.49, 8.0, 14.32], [0.31, 2.08, 14.32], [-2.32, 5.04, 15.18], [1.62, 2.52, 15.18], [1.47, 3.89, 16.04], [-11.65, 6.2, 16.04], [-8.88, 6.2, 16.66], [-1.3, 3.89, 16.66], [-10.64, 5.04, 17.52], [-1.16, 2.52, 17.52], [-10.33, 7.12, 18.38], [0.15, 2.96, 18.38], [-12.11, 5.48, 18.99], [1.93, 4.6, 18.99], [1.62, 2.52, 19.85], [-2.32, 5.04, 19.85], [-0.14, 1.36, 20.73], [-10.04, 8.73, 20.74], [0.61, 3.68, 21.33], [-10.78, 6.41, 21.37], [-1.15, 2.52, 22.14], [0.47, 5.04, 22.18], [-0.8, 4.59, 23.08], [-9.36, 5.46, 23.11], [-10.47, 8.03, 23.7], [0.29, 2.11, 23.65], [-0.01, 0.05, 24.48], [1.59, 2.59, 24.51], [1.44, 4.0, 25.3], [-11.68, 6.21, 25.31], [-1.35, 1.09, 7.24], [-6.5, 3.94, 7.22], [-5.09, 5.04, 8.27], [-3.47, 7.56, 8.03], [-2.51, 2.24, 8.97], [-5.36, 2.82, 8.98], [-0.99, 5.46, 9.67], [-3.65, 4.63, 9.68], [-3.93, 2.52, 10.5], [-7.87, 5.04, 10.53], [-2.45, 6.4, 11.39], [-2.18, 3.68, 11.38], [-4.95, 3.68, 11.98], [-2.91, 1.36, 11.98], [-3.47, 7.56, 12.85], [-5.09, 5.04, 12.85], [-6.39, 4.6, 13.71], [1.76, 5.48, 13.71], [-2.63, 2.96, 14.32], [-5.24, 2.08, 14.32], [-7.86, 5.04, 15.18], [-3.93, 2.52, 15.18], [-4.08, 3.89, 16.04], [-0.55, 6.2, 16.04], [-1.01, 1.15, 16.66], [-6.85, 3.89, 16.66], [0.46, 5.04, 17.52], [-6.71, 2.52, 17.52], [-2.46, 2.08, 18.38], [-5.4, 2.96, 18.38], [-1.01, 5.48, 18.99], [-3.62, 4.6, 18.99], [-3.93, 2.52, 19.85], [-7.86, 5.04, 19.85], [-2.47, 6.4, 20.75], [-2.18, 3.69, 20.74], [-4.96, 3.68, 21.39], [-2.93, 1.37, 21.33], [-3.47, 7.55, 22.2], [-5.1, 5.04, 22.25], [-6.36, 4.58, 23.18], [1.76, 5.5, 23.04], [-2.58, 2.91, 23.67], [-5.22, 2.06, 23.74], [-2.28, 5.0, 24.46], [-3.87, 2.46, 24.55], [-3.94, 3.88, 25.37], [-0.56, 6.14, 25.48], [-2.8, 1.87, 37.24], [-5.16, 3.38, 37.24], [-3.17, 3.89, 37.58], [-3.17, 3.89, 35.37], [-1.55, 6.41, 35.38], [-2.8, 1.87, 33.31], [-5.16, 3.38, 33.31], [-3.17, 3.89, 33.31], [-3.18, 3.87, 31.27], [-1.55, 6.39, 31.26], [-2.78, 1.85, 29.19], [-5.14, 3.3, 29.13], [-3.16, 3.87, 29.24], [-3.25, 3.95, 27.22], [-1.57, 6.27, 27.21], [-7.52, 4.89, 37.24], [-9.88, 6.41, 37.24], [-7.89, 6.91, 37.58], [-7.89, 6.91, 35.37], [-9.51, 4.39, 35.38], [-7.52, 4.9, 33.31], [-9.88, 6.4, 33.31], [-7.89, 6.91, 33.31], [-7.9, 6.91, 31.27], [-9.49, 4.41, 31.28], [-7.49, 4.9, 29.2], [-9.88, 6.42, 29.16], [-7.9, 6.92, 29.24], [-7.83, 6.94, 27.23], [-9.4, 4.45, 27.23], [-3.54, 5.9, 37.24], [-5.9, 7.42, 37.24], [-7.15, 2.88, 37.58], [-7.15, 2.88, 35.37], [-5.53, 5.4, 35.38], [-3.54, 5.9, 33.31], [-5.9, 7.41, 33.31], [-7.15, 2.88, 33.31], [-7.12, 2.88, 31.27], [-5.54, 5.39, 31.27], [-3.62, 5.88, 29.21], [-5.91, 7.44, 29.23], [-7.14, 2.88, 29.24], [-7.1, 2.72, 27.25], [-5.61, 5.4, 27.29], [1.17, 2.88, 37.24], [-1.19, 4.39, 37.24], [0.81, 4.89, 37.58], [0.8, 4.9, 35.37], [-0.81, 2.37, 35.38], [1.18, 2.88, 33.31], [-1.18, 4.39, 33.31], [0.8, 4.89, 33.31], [0.8, 4.87, 31.24], [-0.81, 2.38, 31.27], [1.16, 2.89, 29.12], [-1.17, 4.38, 29.16], [0.81, 4.89, 29.15], [0.84, 4.92, 27.04], [-0.89, 2.34, 27.14], [-8.26, 8.93, 37.24], [-0.44, 0.36, 37.24], [-11.86, 5.9, 37.58], [-11.87, 5.91, 35.37], [-10.25, 8.43, 35.38], [-8.26, 8.93, 33.31], [-0.44, 0.35, 33.31], [-11.87, 5.9, 33.31], [-11.85, 5.94, 31.27], [-10.25, 8.43, 31.26], [-8.2, 8.96, 29.27], [-0.45, 0.36, 29.22], [-11.87, 5.92, 29.23], [-11.9, 5.84, 27.2], [-10.11, 8.51, 27.3]], "relaxed_positions_A": [[-3.67, 6.14, 7.24], [-8.81, 8.98, 7.22], [-10.64, 5.04, 8.27], [-9.02, 7.56, 8.03], [-4.83, 7.28, 8.97], [-7.68, 7.86, 8.98], [-6.54, 5.46, 9.67], [-9.19, 4.63, 9.68], [-6.25, 7.56, 10.5], [-0.0, 0.0, 10.53], [-8.0, 6.4, 11.39], [-7.72, 3.68, 11.38], [-7.27, 8.72, 11.98], [-5.23, 6.41, 11.98], [-9.02, 7.56, 12.85], [-10.64, 5.04, 12.85], [-11.94, 4.6, 13.71], [-3.79, 5.48, 13.71], [-4.94, 8.0, 14.32], [-7.55, 7.12, 14.32], [-13.41, 5.04, 15.18], [-6.25, 7.56, 15.18], [-9.63, 3.89, 16.04], [-6.1, 6.2, 16.04], [-3.33, 6.2, 16.66], [-9.17, 8.93, 16.66], [-5.09, 5.04, 17.52], [-9.02, 7.56, 17.52], [-4.78, 7.12, 18.38], [-7.72, 8.0, 18.38], [-6.56, 5.48, 18.99], [-9.17, 4.6, 18.99], [-6.25, 7.56, 19.85], [-13.41, 5.04, 19.85], [-8.01, 6.41, 20.72], [-7.72, 3.68, 20.74], [-7.25, 8.72, 21.33], [-5.26, 6.42, 21.37], [-9.03, 7.57, 22.2], [-10.65, 5.04, 22.19], [-11.94, 4.58, 23.05], [-3.8, 5.5, 23.07], [-4.89, 7.92, 23.84], [-7.54, 7.11, 23.68], [-7.94, 5.04, 24.52], [-6.29, 7.56, 24.6], [-9.68, 3.91, 25.42], [-6.33, 6.24, 25.61], [-9.22, 6.14, 7.24], [-0.95, 3.94, 7.22], [0.46, 5.04, 8.27], [-1.16, 2.52, 8.03], [-10.37, 7.28, 8.97], [0.18, 2.82, 8.98], [-12.09, 5.46, 9.67], [1.9, 4.63, 9.68], [1.62, 2.52, 10.5], [-2.32, 5.04, 10.53], [-0.14, 1.36, 11.39], [-10.04, 8.72, 11.38], [0.6, 3.68, 11.98], [-10.78, 6.41, 11.98], [-1.16, 2.52, 12.85], [0.46, 5.04, 12.85], [-0.85, 4.6, 13.71], [-9.33, 5.48, 13.71], [-10.49, 8.0, 14.32], [0.31, 2.08, 14.32], [-2.32, 5.04, 15.18], [1.62, 2.52, 15.18], [1.47, 3.89, 16.04], [-11.65, 6.2, 16.04], [-8.88, 6.2, 16.66], [-1.3, 3.89, 16.66], [-10.64, 5.04, 17.52], [-1.16, 2.52, 17.52], [-10.33, 7.12, 18.38], [0.15, 2.96, 18.38], [-12.11, 5.48, 18.99], [1.93, 4.6, 18.99], [1.62, 2.52, 19.85], [-2.32, 5.04, 19.85], [-0.14, 1.37, 20.7], [-10.03, 8.72, 20.72], [0.61, 3.68, 21.29], [-10.79, 6.41, 21.34], [-1.14, 2.51, 22.16], [0.48, 5.04, 22.16], [-0.79, 4.59, 23.05], [-9.36, 5.48, 23.06], [-10.48, 8.01, 23.68], [0.3, 2.11, 23.62], [-0.01, 0.03, 24.49], [1.58, 2.58, 24.51], [1.4, 4.02, 25.25], [-11.7, 6.2, 25.3], [-1.35, 1.09, 7.24], [-6.5, 3.94, 7.22], [-5.09, 5.04, 8.27], [-3.47, 7.56, 8.03], [-2.51, 2.24, 8.97], [-5.36, 2.82, 8.98], [-0.99, 5.46, 9.67], [-3.65, 4.63, 9.68], [-3.93, 2.52, 10.5], [-7.87, 5.04, 10.53], [-2.45, 6.4, 11.39], [-2.18, 3.68, 11.38], [-4.95, 3.68, 11.98], [-2.91, 1.36, 11.98], [-3.47, 7.56, 12.85], [-5.09, 5.04, 12.85], [-6.39, 4.6, 13.71], [1.76, 5.48, 13.71], [-2.63, 2.96, 14.32], [-5.24, 2.08, 14.32], [-7.86, 5.04, 15.18], [-3.93, 2.52, 15.18], [-4.08, 3.89, 16.04], [-0.55, 6.2, 16.04], [-1.01, 1.15, 16.66], [-6.85, 3.89, 16.66], [0.46, 5.04, 17.52], [-6.71, 2.52, 17.52], [-2.46, 2.08, 18.38], [-5.4, 2.96, 18.38], [-1.01, 5.48, 18.99], [-3.62, 4.6, 18.99], [-3.93, 2.52, 19.85], [-7.86, 5.04, 19.85], [-2.47, 6.41, 20.73], [-2.18, 3.68, 20.71], [-4.96, 3.68, 21.35], [-2.93, 1.36, 21.29], [-3.47, 7.56, 22.22], [-5.1, 5.04, 22.23], [-6.37, 4.57, 23.14], [1.78, 5.5, 22.99], [-2.59, 2.9, 23.62], [-5.22, 2.08, 23.71], [-2.28, 5.01, 24.45], [-3.87, 2.48, 24.53], [-3.92, 3.89, 25.35], [-0.55, 6.17, 25.46], [-2.77, 1.88, 37.29], [-5.13, 3.4, 37.29], [-3.14, 3.9, 37.62], [-3.14, 3.9, 35.41], [-1.52, 6.42, 35.42], [-2.77, 1.89, 33.36], [-5.13, 3.39, 33.36], [-3.14, 3.9, 33.35], [-3.15, 3.87, 31.29], [-1.52, 6.41, 31.29], [-2.72, 1.86, 29.19], [-5.11, 3.3, 29.17], [-3.15, 3.87, 29.25], [-3.15, 4.01, 27.2], [-1.54, 6.29, 27.18], [-7.49, 4.91, 37.29], [-9.85, 6.42, 37.29], [-7.86, 6.93, 37.62], [-7.86, 6.93, 35.41], [-9.48, 4.41, 35.42], [-7.49, 4.91, 33.36], [-9.85, 6.42, 33.36], [-7.86, 6.93, 33.35], [-7.87, 6.91, 31.3], [-9.48, 4.41, 31.3], [-7.44, 4.91, 29.28], [-9.84, 6.39, 29.22], [-7.87, 6.94, 29.26], [-7.87, 6.79, 27.24], [-9.44, 4.44, 27.21], [-3.51, 5.92, 37.29], [-5.87, 7.43, 37.29], [-7.12, 2.89, 37.62], [-7.12, 2.9, 35.41], [-5.5, 5.42, 35.42], [-3.51, 5.92, 33.36], [-5.87, 7.43, 33.36], [-7.12, 2.89, 33.35], [-7.1, 2.89, 31.3], [-5.5, 5.41, 31.3], [-3.59, 5.9, 29.26], [-5.89, 7.48, 29.25], [-7.13, 2.89, 29.27], [-7.07, 2.8, 27.27], [-5.57, 5.44, 27.31], [1.2, 2.89, 37.29], [-1.16, 4.41, 37.29], [0.83, 4.91, 37.62], [0.83, 4.91, 35.41], [-0.78, 2.39, 35.42], [1.21, 2.89, 33.36], [-1.16, 4.4, 33.36], [0.83, 4.91, 33.35], [0.81, 4.88, 31.27], [-0.79, 2.38, 31.28], [1.15, 2.88, 29.16], [-1.17, 4.47, 29.21], [0.83, 4.88, 29.15], [0.93, 4.95, 27.04], [-0.86, 2.35, 27.21], [-8.23, 8.94, 37.29], [-0.41, 0.37, 37.29], [-11.83, 5.92, 37.62], [-11.84, 5.92, 35.41], [-10.22, 8.44, 35.42], [-8.23, 8.94, 33.36], [-0.41, 0.37, 33.36], [-11.84, 5.92, 33.35], [-11.82, 5.97, 31.3], [-10.23, 8.44, 31.29], [-8.24, 8.95, 29.3], [-0.42, 0.34, 29.3], [-11.84, 5.93, 29.24], [-12.0, 5.81, 27.2], [-10.1, 8.47, 27.31]], "largest_force_eV_per_A": 0.055}, "run_times": ["structure search with the learned potential PET-MAD and D3 (219 atoms): 617 s on 16 vCPUs (AMD EPYC).", "r²SCAN+rVV10 potentials and edges of a bulk crystal in our DFT code (12 atoms): 5 s on 16 vCPUs (AMD EPYC).", "HSE06 band edges of a bulk crystal in our DFT code (12 atoms): 9 s on 16 vCPUs (AMD EPYC).", "r²SCAN+rVV10 relaxation of a slab in our DFT code, 5 runs (75 to 219 atoms): 54 to 1,095 s each on 16 vCPUs (AMD EPYC).", "r²SCAN+rVV10 single point of a slab in our DFT code, 5 runs (75 to 219 atoms): 29 to 570 s each on 16 vCPUs (AMD EPYC, Intel Xeon)."]}